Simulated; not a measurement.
{"formula": "RaSrYNbO6", "space_group": "C2/c", "property": "Bader charges", "method": {"name": "r²SCAN, with Bader's analysis of the density", "program": "our DFT code", "known_error": "In our tests on over 100 crystals, our DFT code's and VASP's mean charges of an element differed by 0.01 e in the median, and by about 0.3 e at most, in perchlorates, where our DFT code's match a calculation with all the electrons."}, "notes": ["A Bader charge is not an oxidation state: in a salt it's usually smaller, and in an alloy it also counts how the atoms share the space.", "Our own script averages the atoms' charges, and gives any maximum of the density on a bond between two like atoms of a non-metal or metalloid to those atoms.", "The values leave out spin–orbit coupling.", "The remaining notes are on the crystal's structure and ground state.", "Nearly all the compounds of Ra from which the hull is built are copies of like elements' compounds, so a missing competing phase is likelier than usual.", "In a wide-gap oxide of Ti, V, Nb, Ta, Mo or W, the gap in r²SCAN is typically 0 to 15% below the measured edge of absorption, by our tests."], "structure": {"cell": {"a": 8.408, "b": 8.448, "c": 8.403, "beta": 90.05}, "sites": [["Ra", "4e", 0, 0.5053, 0.25], ["Sr", "4e", 0, 0.0089, 0.25], ["Y", "4c", 0.25, 0.25, 0], ["Nb", "4d", 0.25, 0.25, 0.5], ["O", "8f", 0.015, 0.226, 0.5377], ["O", "8f", 0.2113, 0.2395, 0.2649], ["O", "8f", 0.2342, 0.4854, 0.4974]], "relaxed_in": "r²SCAN", "starting_structure": "a guess, made by putting other elements into another crystal's structure, with its cell estimated from like compounds, by learned potentials and a fit to DFT's volumes"}, "values": {"mean_charges_e": {"Ra": 1.6, "Sr": 1.65, "Y": 2.21, "Nb": 2.86, "O": -1.39}, "mean_basin_volumes_Å3": {"Ra": 24.6, "Sr": 17.6, "Y": 12.0, "Nb": 8.8, "O": 14.3}}, "ground_state": {"method": "r²SCAN", "program": "our DFT code", "energy_above_hull_meV_per_atom": 29, "magnetic_order": "none"}, "notes_on_the_results": {"notes": ["The remaining notes are on the crystal's structure and ground state.", "The crystal's relaxation began in space group P-1 with 20 atoms in the primitive cell, and ended within 0.03 Å of the higher symmetry of space group C2/c."]}, "run_times": {"this_property": ["Our DFT code, r²SCAN single point with Bader charges (20 atoms, 140 k-points): 32 s on 16 vCPUs (Intel Xeon)."]}}